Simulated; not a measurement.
{"series": "Defects on a site of C in diamond, at the charge -2", "what_changes": "the guest", "about": "These values are gathered from the members' own records, and the series may have further members that aren't given here. A pair of members is compared in the methods that have both. The methods disagree on it if two put it in opposite orders, each by more than any stated margin, and it's otherwise too close to tell if one is within that margin. Signs are counted likewise. A percentage is null where the mean size is within the margin. Agreement between methods doesn't show that they're right.", "quantities": [{"quantity": "the relaxation volume with the Fermi level tied to the valence band's edge, in Å³", "methods_and_checks": ["Plane-wave PAW DFT, from supercells' stresses, with each method on its own lattice. Against measurements, and as a share of their mean size, HSE06 missed the volumes of 12 dopants in Si, Ge, GaAs and diamond by 20% on average, the pressure shifts of 16 levels in Si, Ge, GaAs and InP by 19%, and the traceless dipoles of 6 defects in Si and diamond by 26%, with every clear sign right. Most of those levels' shifts are largely the band's own. No other host was checked, and so no oxide or nitride."], "members": [{"member": "Be on a site of C", "HSE06": 4.0, "DD-r²SCAN": 4.1, "r²SCAN": 4.1}, {"member": "Cu on a site of C", "HSE06": 9.7, "DD-r²SCAN": 9.7, "r²SCAN": 9.8}, {"member": "Mg on a site of C", "HSE06": 11.2, "DD-r²SCAN": 11.2, "r²SCAN": 11.4}, {"member": "Zn on a site of C", "HSE06": 10.5, "DD-r²SCAN": 10.6, "r²SCAN": 10.6}], "agreement": {"margin": 0.7, "all methods": {"on_each_member's_sign": {"agree": 4, "disagree": 0}, "on_each_pair's_order": {"agree": 5, "disagree": 0, "too_close_to_tell": 1}}, "DD-r²SCAN against HSE06": {"on_each_member's_sign": {"agree": 4, "disagree": 0}, "on_each_pair's_order": {"agree": 5, "disagree": 0, "too_close_to_tell": 1}, "mean_difference": 0.05, "mean_absolute_difference_as_percent_of_the_mean_size": 0.6, "mean_absolute_difference_in_changes_between_members_as_percent_of_their_mean_size": 1.8}, "r²SCAN against HSE06": {"on_each_member's_sign": {"agree": 4, "disagree": 0}, "on_each_pair's_order": {"agree": 5, "disagree": 0, "too_close_to_tell": 1}, "mean_difference": 0.125, "mean_absolute_difference_as_percent_of_the_mean_size": 1.4, "mean_absolute_difference_in_changes_between_members_as_percent_of_their_mean_size": 1.3}}}]}